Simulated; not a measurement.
{"formula": "Zr10CoSb5", "space_group": "I422", "property": "magnetic ground state among collinear orders", "method": {"name": "r²SCAN", "program": "dft", "known_error": "On metals of V to Ni other than oxides and halides in our tests, it told rightly whether a magnet has a net moment or is an antiferromagnet in 82 of 96, made strong magnets' net moments 14% too large on average, and gave moments to 13 of 22 that have no magnetic order. Its competing phases and elements may have used any of our builds. Put on one zero, their energies agreed within 0.13 meV per atom in nine of ten, but about one magnetic run in fifty ended in another state."}, "notes": ["The moments are spins alone, and a site's is that within a sphere whose radius is about 0.4 of its atom's shortest bond.", "The values with spin–orbit coupling rest on a further run, with no atom moved and the spins started along c. All the others leave it out.", "The polarisation is averaged over about 0.1 eV.", "Moments that are too large can reverse the polarisation's sign, as they do in iron.", "In our tests r²SCAN made most magnetic metals' net moments too large, a few by over half. A weak moment can be several times too large, and even a large one may not be real."], "caution": "Some of these results are doubtful; see the notes after them.", "structure": {"cell": {"a": 11.146, "c": 5.564}, "sites": [["Zr", "4c", 0, 0.5, 0], ["Zr", "16k", 0.0762, 0.2146, 0.7578], ["Co", "2a", 0, 0, 0], ["Sb", "2b", 0, 0, 0.5], ["Sb", "8j", 0.3368, 0.8368, 0.25]], "relaxed_in": "r²SCAN", "starting_structure": "a guess, made by putting other elements into a structure that a learned potential had relaxed, and scaling its cell"}, "values": {"magnetic_order": "ferromagnetic", "kind_of_order_is_decided_in_this_method": true, "net_moment_μB_per_formula_unit": 1.55, "magnetisation_T": 0.052, "site_moments_μB": {"Co": 1.73}, "spin_polarisation_at_fermi_level_percent": 5, "with_spin_orbit": {"sizes_of_spin_moments_μB": {"Co": 1.73}, "net_spin_moment_μB_per_formula_unit": 1.43}, "without_it_on_the_same_k_points": {"sizes_of_spin_moments_μB": {"Co": 1.73}, "net_spin_moment_μB_per_formula_unit": 1.43}, "list_of_orders": [{"order": "parallel spins", "energy_meV_per_magnetic_atom": 0}, {"order": "spins opposed in half of the Co–Co pairs at 5.56 Å and half at 8.36 Å", "energy_meV_per_magnetic_atom": 6.4}, {"order": "spins opposed in all of the Co–Co pairs at 5.56 Å and half at 8.36 Å", "energy_meV_per_magnetic_atom": 8.8}, {"order": "spins opposed in none of the Co–Co pairs at 5.56 Å and half at 8.36 Å", "energy_meV_per_magnetic_atom": 12.8}]}, "ground_state": {"method": "r²SCAN", "program": "dft", "energy_above_hull_meV_per_atom": 0}, "notes_on_the_results": {"notes": ["By their coarse meshes of k-points, the list's energies can be several meV off.", "This is the lowest state found from six collinear starts. The list's distances and energies, per Co, are from rougher runs with fewer k-points, on the structure relaxed from parallel spins. With the two compared states relaxed and with the full k-points, the best other state of short period (spins opposed in all of the pairs at 5.56 Å and half at 8.36 Å) lies 9.2 meV per Co higher. An order that turns over less often, as with two layers up and two down, or unevenly, as with one spin in four, lies closer to parallel spins, at +6.5 meV per Co with the full k-points, but isn't counted as the best other state. The list leaves out further states, from +24 up."]}}